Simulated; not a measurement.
{"material": "Imma NiFe₂O₄(100) [spinel (110)] on F-43m LiAlSi(110)", "family": "junctions of semiconductors and insulators", "design": {"substrate": "LiAlSi", "film": "NiFe2O4", "fit": 1}, "method": "One abrupt interface between two stoichiometric slabs in vacuum, at 0 K, with the film strained to the substrate. Indices are on the axes of each space group's standard setting. Each crystal was relaxed beforehand in r²SCAN+rVV10 in VASP. The learned potential PET-MAD ranked its faces and endings, and with D3 chose the arrangement, and but for magnetic metals and some other magnets set the film's thinning and inner displacements and each slab's far face, which DFT holds as they are. r²SCAN+rVV10 in our DFT code (PAW, 480 eV, dipole correction) relaxed up to 6 Å on each side of the interface, and the same atoms of each slab alone, for up to three pairs of endings. The values are those of the pair with the highest work of separation less the cost of its two cuts, which is the potential's less what the bare slabs gain in DFT. Band edges are those of the unstrained bulk crystals in HSE06, plus any spin–orbit shift from r²SCAN in VASP, lined up by the atoms' potentials in each slab's middle, and followed to the interface along any field there.", "check_against_measurements": {"summary": "The valence offsets were compared with published measurements on 103 pairs, whatever face was measured, and the conduction offsets on 40, many of them derived from measured gaps. They were 0.91 and 0.93 eV off (root mean square). Half of the valence offsets were within 0.38 eV, but 19 missed by over 1 eV, and the worst by 3.9 eV. Sorted afterwards, those with a face that is said to be made neutral by a partly filled plane, or with a warning of a field, did no better than predicting no change, and those with a gap of over 6 eV were about 1.2 eV off. The work and the dipole are unchecked. About a fifth of the library was added after this comparison: most of its magnets, ordered alloys and semimetals, every crystal of over 24 atoms, and those with Pr, Nd or a noble gas.", "properties": {"valence offset": {"bar": "missed, with a mean error in a change of 0.92 eV, against a bar of 0.35 and 1.76 for predicting no change", "least_change_taken_as_resolved": "0.95 eV"}, "conduction offset": {"bar": "missed, with a mean error in a change of 0.70 eV, against a bar of 0.35 and 1.42 for predicting no change", "least_change_taken_as_resolved": "0.95 eV"}}}, "known_limit": "Our DFT code often warns that a k-mesh, which is shifted off Γ, lacks the crystal's symmetry. For 107 bulk crystals with that warning, the HSE06 gaps were within 0.1 eV of VASP's. Its effect on the slabs is untested.", "warnings": ["HSE06 can miss a magnet's gap by over 1 eV. It makes those of iron(III)'s and chromium(III)'s oxides too wide, and those of manganese(II)'s compounds too narrow.", "NiFe₂O₄ is an ordered cell, which stands for a crystal whose mixed atoms are usually disordered.", "Nothing tests how far the two crystals would react in time, or whether this interface could be grown. Other faces, endings or oxygen contents can give very different values."], "caution": "Some of these results are doubtful; see the notes after them.", "substrate": {"formula": "LiAlSi", "space_group": "F-43m", "lattice_lengths_A": [5.909, 5.909, 5.909], "face": "(110)", "cells_in_the_ending": 1, "outer_planes_before_relaxing": "LiAlSi, LiAlSi at 2.1 Å", "on_the_relaxed_bare_face": "each element's outermost atom lies at a depth of 0.0 Å for Li, 0.3 Å for Si and 0.8 Å for Al", "hse06_gap_eV": 0.46, "r2scan_rvv10_gap_without_spin_orbit_coupling_eV": 0.27, "spin_orbit_coupling_included": false, "bare_ionisation_energy_eV": 4.07, "bare_electron_affinity_eV": 3.6}, "film": {"formula": "NiFe2O4", "space_group": "Imma", "lattice_lengths_A": [5.864, 5.865, 8.24], "face": "(100)", "cells_in_the_ending": 1, "outer_planes_before_relaxing": "FeO₂, Ni₂Fe₂O₄ at 1.5 Å, Fe₂O₄ at 3.0 Å (the cut goes through a plane of Fe₂O₄, and leaves it partly filled, with FeO₂)", "on_the_relaxed_bare_face": "each element's outermost atom lies at a depth of 0.0 Å for O, 0.1 Å for Fe and 1.5 Å for Ni", "note": "The lattice lengths are the unstrained crystal's, and the bare levels the strained film's.", "hse06_gap_eV": 2.51, "r2scan_rvv10_gap_without_spin_orbit_coupling_eV": 0.65, "spin_orbit_coupling_included": false, "bare_ionisation_energy_eV": 6.83, "bare_electron_affinity_eV": 4.31}, "fit": "1 cell of NiFe₂O₄(100) on 2 of LiAlSi(110), with [010] along [001], in 49.4 Å² and 178 atoms; the film is strained by +1.4% and +0.7% in the plane and −0.2% along its normal", "values": {"valence_offset_eV": -1.41, "conduction_offset_eV": 0.64, "work_of_separation_J_per_m2": 2.31, "shortest_distance_across_A": 1.79, "interface_dipole_eV": 1.35, "alignment": "straddling (type I), with the lower conduction edge in LiAlSi and the higher valence edge in LiAlSi"}, "standard_errors": {"valence_offset_eV": 0.2, "conduction_offset_eV": 0.2, "interface_dipole_eV": 0.2}, "definitions": {"valence_offset_eV": "The film's valence edge less the substrate's.", "conduction_offset_eV": "The film's conduction edge less the substrate's.", "work_of_separation_J_per_m2": "The energy to part the interface into two relaxed slabs, with the film still strained.", "shortest_distance_across_A": "The shortest distance between an atom of the substrate and one of the film.", "interface_dipole_eV": "How far joining raises the film's levels against the substrate's, from where a common vacuum level puts them.", "standard_errors": "Rough allowances for tied endings, a field in a slab, charge in r²SCAN's bands or a semimetal's gap on the k-mesh. They aren't statistical, and leave out the method's own error."}, "search": ["the learned potential PET-MAD, with D3's dispersion, relaxed 32 placings, and has a work of separation of 2.21 J/m² for this one", "LiAlSi ends, before relaxing and in one cell of its face, in LiAlSi, LiAlSi at 2.1 Å", "NiFe₂O₄ ends, before relaxing and in one cell of its face, in FeO₂, Ni₂Fe₂O₄ at 1.5 Å, Fe₂O₄ at 3.0 Å (the cut goes through a plane of Fe₂O₄, and leaves it partly filled, with FeO₂)", "NiFe₂O₄'s indices are on its ordered cell's axes, and its (100) is the (110) face of its parent spinel", "the potential has no spin, and was given Mg in place of Ni and Ga in place of Fe"], "other_endings": [], "bonding": "shortest distance across 1.79 Å (O–Al, the film's atom first); contacts within 1.17 times their covalent radii and 0.7 Å of both atoms' shortest: O–Al 4.1 per nm² at 1.79–1.82 Å, O–Li 6.1 per nm² at 1.93–1.96 Å, Fe–Si 4.1 per nm² at 2.69–2.84 Å", "magnetism": ["bulk NiFe₂O₄ is ferrimagnetic, with 1.5 µB on Ni, 4.0 µB on Fe and 3.8 µB on Fe (opposed) and 2.0 µB for each formula unit, which came lowest from 7 collinear starts in VASP's r²SCAN before it was relaxed, by 57 meV for each magnetic atom; longer and non-collinear orders weren't tried, and the real crystal's may differ", "in our DFT code's spheres, which differ from VASP's, its magnetic atoms nearest the interface have 3.3 µB on Fe, against 3.4 µB on Fe at the bare face; inside the slab they have 3.5 to 3.8 µB on Fe and 1.5 to 1.6 µB on Ni", "with spins started as in the bulk, the joined cell has 30.9 µB, and its parts 32.0"], "moments_of_the_structures_atoms_bohr_magnetons": [-0.0, -0.0, -0.0, -0.0, -0.0, -0.0, -0.0, -0.0, -0.0, 0.0, -0.0, -0.0, -0.0, -0.0, -0.0, 0.0, 0.0, -0.0, -0.0, -0.0, -0.0, 0.0, 0.0, -0.0, -0.0, 0.0, -0.0, 0.01, 0.0, -0.01, -0.0, 0.0, 0.04, -0.0, -0.0, -0.0, -0.0, -0.0, -0.0, -0.0, -0.0, -0.0, -0.0, -0.0, -0.0, -0.0, -0.0, -0.0, -0.0, -0.0, -0.0, -0.0, 0.0, -0.0, -0.0, -0.0, -0.0, 0.0, 0.0, -0.01, -0.01, 0.01, -0.0, 0.0, 0.0, -0.02, 0.05, 3.34, 0.25, 1.55, 1.55, -3.27, -3.52, 0.05, 0.06, 0.05, 0.06, 0.03, 0.11, 3.68, 3.73, -0.02, 0.1, 1.55, 1.56, -3.55, -3.51, 0.12, 0.06, 0.12, 0.06, 0.04, 0.03, 3.79, 3.8, 0.05, 0.01, 1.54, 1.57, -3.54, -3.54, 0.11, 0.13, 0.1, 0.11, 0.03, 0.04, 3.8, 3.81, 0.03, 0.03, 1.55, 1.57, -3.54, -3.54, 0.12, 0.12, 0.11, 0.11, 0.03, 0.03, 3.8, 3.8, 0.03, 0.03, 1.55, 1.57, -3.54, -3.54, 0.12, 0.12, 0.11, 0.11, 0.03, 0.03, 3.8, 3.8, 0.03, 0.03, 1.55, 1.57, -3.54, -3.54, 0.11, 0.12, 0.11, 0.11, 0.03, 0.03, 3.8, 3.79, 0.03, 0.04, 1.55, 1.56, -3.54, -3.54, 0.09, 0.07, 0.09, 0.07, 0.03, 0.04, 3.7, 3.72, 0.1, 0.07, 1.5, 1.48, -3.36, -3.46, -0.01, 0.02, -0.03, 0.02, 0.11, 3.27, -0.04], "structure": {"cell_A": [[0.0, 5.909, 0.0], [-8.356, 0.0, 0.0], [0.0, 0.0, 60.48]], "symbols": "Li Al Si Li Al Si Li Al Si Li Al Si Li Al Si Li Al Si Li Al Si Li Al Si Li Al Si Li Al Si Li Al Si Li Al Si Li Al Si Li Al Si Li Al Si Li Al Si Li Al Si Li Al Si Li Al Si Li Al Si Li Al Si Li Al Si O Fe O Ni Ni Fe Fe O O O O O O Fe Fe O O Ni Ni Fe Fe O O O O O O Fe Fe O O Ni Ni Fe Fe O O O O O O Fe Fe O O Ni Ni Fe Fe O O O O O O Fe Fe O O Ni Ni Fe Fe O O O O O O Fe Fe O O Ni Ni Fe Fe O O O O O O Fe Fe O O Ni Ni Fe Fe O O O O O O Fe Fe O O Ni Ni Fe Fe O O O O O Fe O", "substrate_atoms": 66, "positions_from_the_learned_potential_A": [[-4.18, 0.16, 7.31], [-8.35, 3.34, 8.1], [-2.09, 4.47, 7.56], [-2.09, 2.92, 9.76], [-2.08, 5.86, 9.66], [-8.35, 1.43, 9.69], [-4.18, 0.01, 11.8], [-4.18, 2.97, 11.79], [-2.09, 4.44, 11.81], [-2.09, 2.95, 13.87], [-2.09, 0.0, 13.87], [-4.18, 1.48, 13.87], [-0.0, 5.91, 15.96], [-4.18, 2.95, 15.96], [-2.09, 4.43, 15.96], [-2.09, 2.95, 18.05], [-2.09, 0.0, 18.05], [-4.18, 1.48, 18.05], [-4.18, 0.0, 20.14], [-0.0, 2.95, 20.14], [-2.09, 4.43, 20.14], [-2.09, 2.95, 22.23], [-2.09, 5.91, 22.23], [-0.0, 1.48, 22.23], [-4.18, 5.89, 24.3], [-4.18, 2.97, 24.29], [-2.08, 4.44, 24.27], [-2.06, 2.98, 26.35], [-2.08, 5.88, 26.4], [-4.19, 1.47, 26.29], [-4.07, 0.22, 28.52], [-4.0, 3.02, 28.25], [-2.13, 4.49, 28.44], [-8.35, 0.16, 7.31], [-4.18, 3.34, 8.1], [-6.27, 4.47, 7.56], [-6.27, 2.92, 9.76], [-6.26, 5.86, 9.66], [-4.17, 1.43, 9.69], [-8.36, 0.01, 11.8], [-8.35, 2.97, 11.79], [-6.27, 4.44, 11.81], [-6.27, 2.95, 13.87], [-6.27, 0.0, 13.87], [0.0, 1.48, 13.87], [-4.18, 5.91, 15.96], [0.0, 2.95, 15.96], [-6.27, 4.43, 15.96], [-6.27, 2.95, 18.05], [-6.27, 0.0, 18.05], [0.0, 1.48, 18.05], [0.0, 0.0, 20.14], [-4.18, 2.95, 20.14], [-6.27, 4.43, 20.14], [-6.27, 2.95, 22.23], [-6.27, 5.91, 22.23], [-4.18, 1.48, 22.23], [-0.01, 0.01, 24.35], [-8.35, 2.94, 24.34], [-6.28, 4.43, 24.32], [-6.3, 2.95, 26.45], [-6.29, 0.02, 26.43], [-0.01, 1.46, 26.43], [-0.55, 0.21, 29.56], [-0.06, 3.08, 28.42], [-6.33, 4.48, 28.59], [-3.25, 4.99, 53.17], [-1.5, 4.98, 52.93], [-8.07, 4.98, 53.08], [-7.49, 3.63, 51.68], [-7.49, 0.41, 51.68], [-2.19, 2.02, 51.24], [-4.38, 4.98, 51.71], [-5.52, 3.51, 51.61], [-1.27, 3.51, 51.6], [-5.52, 0.55, 51.6], [-1.27, 0.53, 51.59], [-7.51, 2.02, 50.39], [-7.72, 4.97, 50.2], [-5.49, 2.03, 50.41], [-1.29, 4.98, 50.11], [-3.55, 2.02, 50.12], [-3.23, 4.97, 50.15], [-3.46, 0.52, 48.74], [-3.46, 3.51, 48.72], [-6.57, 4.97, 48.73], [-0.13, 2.02, 48.77], [-1.31, 0.5, 48.73], [-5.52, 0.63, 48.73], [-1.32, 3.54, 48.74], [-5.51, 3.39, 48.74], [-3.3, 4.99, 47.35], [-3.52, 2.0, 47.35], [-1.32, 4.97, 47.29], [-5.5, 2.02, 47.29], [-7.7, 4.95, 47.23], [-7.48, 2.04, 47.23], [-7.59, 3.49, 45.83], [-7.59, 0.54, 45.83], [-2.44, 1.96, 45.83], [-4.37, 5.03, 45.83], [-5.52, 3.44, 45.83], [-1.3, 3.54, 45.83], [-5.48, 0.65, 45.83], [-1.34, 0.43, 45.83], [-7.48, 2.04, 44.43], [-7.7, 4.95, 44.43], [-5.5, 2.02, 44.36], [-1.32, 4.97, 44.37], [-3.52, 2.0, 44.3], [-3.3, 4.99, 44.3], [-3.41, 0.54, 42.9], [-3.41, 3.49, 42.9], [-6.62, 4.92, 42.9], [-0.2, 2.07, 42.9], [-1.34, 0.49, 42.9], [-5.48, 0.59, 42.9], [-1.3, 3.61, 42.9], [-5.52, 3.38, 42.9], [-3.3, 4.99, 41.5], [-3.52, 2.0, 41.5], [-1.32, 4.97, 41.44], [-5.5, 2.02, 41.44], [-7.7, 4.95, 41.38], [-7.48, 2.04, 41.38], [-7.59, 3.49, 39.98], [-7.59, 0.54, 39.98], [-2.44, 1.96, 39.98], [-4.37, 5.03, 39.98], [-5.52, 3.44, 39.98], [-1.3, 3.54, 39.98], [-5.48, 0.65, 39.98], [-1.34, 0.43, 39.98], [-7.48, 2.04, 38.58], [-7.7, 4.95, 38.58], [-5.5, 2.02, 38.51], [-1.32, 4.97, 38.51], [-3.52, 2.0, 38.45], [-3.3, 4.99, 38.45], [-3.41, 0.54, 37.05], [-3.41, 3.49, 37.05], [-6.62, 4.92, 37.05], [-0.2, 2.07, 37.05], [-1.34, 0.49, 37.05], [-5.48, 0.59, 37.05], [-1.3, 3.61, 37.05], [-5.52, 3.38, 37.05], [-3.3, 4.99, 35.65], [-3.52, 2.0, 35.65], [-1.32, 4.97, 35.59], [-5.5, 2.02, 35.59], [-7.7, 4.95, 35.53], [-7.48, 2.04, 35.52], [-7.59, 3.51, 34.13], [-7.59, 0.53, 34.15], [-2.41, 2.02, 34.17], [-4.37, 4.97, 34.13], [-5.49, 3.42, 34.16], [-1.32, 3.59, 34.13], [-5.5, 0.61, 34.14], [-1.31, 0.44, 34.1], [-7.44, 2.02, 32.78], [-7.68, 4.97, 32.61], [-5.47, 2.01, 32.78], [-1.32, 4.98, 32.57], [-3.52, 2.01, 32.65], [-3.37, 4.99, 32.53], [-3.39, 0.61, 31.25], [-3.38, 3.44, 31.26], [-6.55, 4.97, 31.12], [-0.38, 2.05, 31.5], [-1.38, 0.52, 31.26], [-5.55, 0.68, 31.23], [-1.42, 3.51, 31.35], [-5.48, 3.39, 31.33], [-3.93, 1.87, 29.66], [-5.92, 2.12, 29.96], [-7.86, 1.94, 29.79]], "relaxed_positions_A": [[-4.18, 0.16, 7.31], [-8.35, 3.34, 8.1], [-2.09, 4.47, 7.56], [-2.09, 2.92, 9.76], [-2.08, 5.86, 9.66], [-8.35, 1.43, 9.69], [-4.18, 0.01, 11.8], [-4.18, 2.97, 11.79], [-2.09, 4.44, 11.81], [-2.09, 2.95, 13.87], [-2.09, 0.0, 13.87], [-4.18, 1.48, 13.87], [0.0, 5.91, 15.96], [-4.18, 2.95, 15.96], [-2.09, 4.43, 15.96], [-2.09, 2.95, 18.05], [-2.09, 0.0, 18.05], [-4.18, 1.48, 18.05], [-4.18, 0.0, 20.14], [0.0, 2.95, 20.14], [-2.09, 4.43, 20.14], [-2.09, 2.95, 22.23], [-2.09, 5.91, 22.23], [0.0, 1.48, 22.23], [-4.18, 5.9, 24.3], [-4.19, 2.97, 24.32], [-2.09, 4.44, 24.3], [-2.08, 2.94, 26.37], [-2.09, 5.92, 26.46], [-4.19, 1.47, 26.33], [-4.06, 0.22, 28.67], [-4.07, 3.04, 28.34], [-2.09, 4.43, 28.47], [-8.35, 0.16, 7.31], [-4.18, 3.34, 8.1], [-6.27, 4.47, 7.56], [-6.27, 2.92, 9.76], [-6.26, 5.86, 9.66], [-4.17, 1.43, 9.69], [-8.36, 0.01, 11.8], [-8.35, 2.97, 11.79], [-6.27, 4.44, 11.81], [-6.27, 2.95, 13.87], [-6.27, 0.0, 13.87], [0.0, 1.48, 13.87], [-4.18, 5.91, 15.96], [0.0, 2.95, 15.96], [-6.27, 4.43, 15.96], [-6.27, 2.95, 18.05], [-6.27, 0.0, 18.05], [0.0, 1.48, 18.05], [0.0, 0.0, 20.14], [-4.18, 2.95, 20.14], [-6.27, 4.43, 20.14], [-6.27, 2.95, 22.23], [-6.27, 5.91, 22.23], [-4.18, 1.48, 22.23], [-0.0, 0.02, 24.34], [-8.35, 2.95, 24.34], [-6.27, 4.44, 24.33], [-6.28, 2.98, 26.47], [-6.29, 0.02, 26.49], [-0.01, 1.47, 26.41], [-0.48, 0.19, 29.55], [0.01, 3.07, 28.43], [-6.28, 4.49, 28.59], [-3.25, 4.99, 53.17], [-1.5, 4.98, 52.93], [-8.07, 4.98, 53.08], [-7.49, 3.63, 51.68], [-7.49, 0.41, 51.67], [-2.19, 2.02, 51.24], [-4.39, 4.98, 51.71], [-5.52, 3.5, 51.61], [-1.27, 3.51, 51.6], [-5.52, 0.54, 51.6], [-1.27, 0.53, 51.59], [-7.51, 2.02, 50.39], [-7.72, 4.97, 50.2], [-5.5, 2.03, 50.4], [-1.29, 4.97, 50.1], [-3.55, 2.02, 50.11], [-3.23, 4.97, 50.15], [-3.46, 0.52, 48.74], [-3.46, 3.51, 48.72], [-6.57, 4.96, 48.73], [-0.13, 2.02, 48.77], [-1.31, 0.5, 48.73], [-5.52, 0.63, 48.73], [-1.32, 3.54, 48.74], [-5.51, 3.39, 48.74], [-3.3, 4.99, 47.35], [-3.52, 1.99, 47.35], [-1.32, 4.97, 47.29], [-5.5, 2.01, 47.29], [-7.7, 4.95, 47.22], [-7.48, 2.04, 47.22], [-7.59, 3.49, 45.83], [-7.59, 0.54, 45.83], [-2.44, 1.96, 45.83], [-4.37, 5.02, 45.82], [-5.52, 3.44, 45.83], [-1.3, 3.54, 45.83], [-5.48, 0.65, 45.83], [-1.34, 0.42, 45.83], [-7.48, 2.04, 44.43], [-7.7, 4.95, 44.43], [-5.5, 2.01, 44.36], [-1.32, 4.97, 44.36], [-3.52, 1.99, 44.3], [-3.3, 4.99, 44.3], [-3.41, 0.54, 42.9], [-3.41, 3.49, 42.9], [-6.62, 4.91, 42.9], [-0.2, 2.07, 42.9], [-1.34, 0.49, 42.9], [-5.48, 0.59, 42.9], [-1.3, 3.6, 42.9], [-5.52, 3.38, 42.9], [-3.3, 4.99, 41.5], [-3.52, 1.99, 41.5], [-1.32, 4.97, 41.44], [-5.5, 2.01, 41.44], [-7.7, 4.95, 41.37], [-7.48, 2.04, 41.37], [-7.59, 3.49, 39.98], [-7.59, 0.54, 39.97], [-2.44, 1.96, 39.98], [-4.37, 5.02, 39.97], [-5.52, 3.44, 39.97], [-1.3, 3.54, 39.97], [-5.48, 0.65, 39.97], [-1.34, 0.42, 39.97], [-7.48, 2.04, 38.58], [-7.7, 4.95, 38.58], [-5.5, 2.01, 38.51], [-1.32, 4.97, 38.51], [-3.52, 1.99, 38.45], [-3.3, 4.99, 38.45], [-3.41, 0.54, 37.05], [-3.41, 3.49, 37.05], [-6.62, 4.91, 37.05], [-0.2, 2.07, 37.05], [-1.34, 0.49, 37.05], [-5.48, 0.59, 37.05], [-1.3, 3.6, 37.05], [-5.52, 3.38, 37.05], [-3.3, 4.99, 35.65], [-3.52, 1.99, 35.65], [-1.32, 4.97, 35.59], [-5.5, 2.01, 35.59], [-7.7, 4.95, 35.52], [-7.48, 2.04, 35.52], [-7.59, 3.51, 34.12], [-7.59, 0.52, 34.14], [-2.36, 2.01, 34.18], [-4.42, 4.96, 34.15], [-5.51, 3.43, 34.17], [-1.3, 3.57, 34.14], [-5.53, 0.58, 34.17], [-1.29, 0.46, 34.12], [-7.49, 2.01, 32.77], [-7.69, 4.96, 32.63], [-5.5, 1.98, 32.73], [-1.32, 4.97, 32.57], [-3.49, 2.01, 32.65], [-3.35, 4.97, 32.59], [-3.43, 0.56, 31.28], [-3.4, 3.46, 31.26], [-6.44, 4.93, 31.24], [-0.45, 2.03, 31.46], [-1.44, 0.48, 31.22], [-5.47, 0.57, 31.31], [-1.45, 3.52, 31.32], [-5.4, 3.43, 31.36], [-3.97, 1.86, 29.68], [-5.96, 2.06, 30.02], [-7.89, 1.9, 29.74]], "largest_force_eV_per_A": 0.074}, "notes_on_the_results": {"warnings": ["The slab of LiAlSi carries a field, by which its levels are put 0.15 eV higher at the interface than in its middle. The values are less sure for that.", "NiFe₂O₄'s bare levels, and so the dipole, are those of its partly filled plane, and may be far from a real surface's. So may the line-up, where the crystals hardly bond.", "In r²SCAN's narrower gaps the two crystals' bands overlap, so charge that passes between them may make the offsets too small."]}, "run_times": ["structure search with the learned potential PET-MAD and D3 (178 atoms): 490 s on 16 vCPUs (AMD EPYC).", "r²SCAN+rVV10 potentials and edges of a bulk crystal in our DFT code, 2 runs (3 to 14 atoms): 9 to 14 s each on 16 vCPUs (AMD EPYC, Intel Xeon).", "HSE06 band edges of a bulk crystal in our DFT code, 2 runs (3 to 14 atoms): 5 to 34 s each on 16 vCPUs (AMD EPYC).", "r²SCAN+rVV10 relaxation of a slab in our DFT code, 3 runs (66 to 178 atoms): 56 to 4,016 s each on 16 vCPUs (AMD EPYC, Intel Xeon).", "r²SCAN+rVV10 single point of a slab in our DFT code (178 atoms): 650 s on 60 vCPUs (Intel Xeon).", "r²SCAN+rVV10 single point of a slab in our DFT code, 2 runs (66 to 112 atoms): 38 to 209 s each on 16 vCPUs (AMD EPYC, Intel Xeon)."]}